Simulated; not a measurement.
{"material": "I4/mmm Sm₂O₂Te(101) on I4₁/amd ZrSiO₄(100)", "family": "junctions of semiconductors and insulators", "design": {"substrate": "ZrSiO4", "film": "Sm2O2Te", "fit": 1}, "method": "One abrupt interface between two stoichiometric slabs in vacuum, at 0 K, with the film strained to the substrate. Indices are on the axes of each space group's standard setting. Each crystal was relaxed beforehand in r²SCAN+rVV10 in VASP. The learned potential PET-MAD ranked its faces and endings, and with D3 chose the arrangement, and but for magnetic metals and some other magnets set the film's thinning and inner displacements and each slab's far face, which DFT holds as they are. r²SCAN+rVV10 in our DFT code (PAW, 480 eV, dipole correction) relaxed up to 6 Å on each side of the interface, and the same atoms of each slab alone, for up to three pairs of endings. The values are those of the pair with the highest work of separation less the cost of its two cuts, which is the potential's less what the bare slabs gain in DFT. Band edges are those of the unstrained bulk crystals in HSE06, plus any spin–orbit shift from r²SCAN in VASP, lined up by the atoms' potentials in each slab's middle, and followed to the interface along any field there.", "check_against_measurements": {"summary": "The valence offsets were compared with published measurements on 103 pairs, whatever face was measured, and the conduction offsets on 40, many of them derived from measured gaps. They were 0.91 and 0.93 eV off (root mean square). Half of the valence offsets were within 0.38 eV, but 19 missed by over 1 eV, and the worst by 3.9 eV. Sorted afterwards, those with a face that is said to be made neutral by a partly filled plane, or with a warning of a field, did no better than predicting no change, and those with a gap of over 6 eV were about 1.2 eV off. The work and the dipole are unchecked. About a fifth of the library was added after this comparison: most of its magnets, ordered alloys and semimetals, every crystal of over 24 atoms, and those with Pr, Nd or a noble gas.", "properties": {"valence offset": {"bar": "missed, with a mean error in a change of 0.92 eV, against a bar of 0.35 and 1.76 for predicting no change", "least_change_taken_as_resolved": "0.95 eV"}, "conduction offset": {"bar": "missed, with a mean error in a change of 0.70 eV, against a bar of 0.35 and 1.42 for predicting no change", "least_change_taken_as_resolved": "0.95 eV"}}}, "known_limit": "Where our DFT code holds a lanthanide's 4f shell in the core, it uses pslibrary's PAW files with an added f projector. That projector was set by agreement with VASP, so a repeat in VASP isn't wholly independent.", "warnings": ["The 4f electrons of Sm are held in the core, as for a trivalent atom, by pslibrary's PAW files with an added f projector that was set by agreement with VASP.", "Nothing tests how far the two crystals would react in time, or whether this interface could be grown. Other faces, endings or oxygen contents can give very different values."], "caution": "Some of these results are doubtful; see the notes after them.", "substrate": {"formula": "ZrSiO4", "space_group": "I4_1/amd", "lattice_lengths_A": [6.605, 6.605, 5.99], "face": "(100)", "cells_in_the_ending": 1, "outer_planes_before_relaxing": "O₂, Zr₂Si₂O₄ at 1.2 Å, O₂ at 2.4 Å", "on_the_relaxed_bare_face": "each element's outermost atom lies at a depth of 0.0 Å for O, 1.1 Å for Si and 1.2 Å for Zr", "hse06_gap_eV": 6.49, "r2scan_rvv10_gap_without_spin_orbit_coupling_eV": 5.27, "spin_orbit_coupling_included": true, "bare_ionisation_energy_eV": 9.01, "bare_electron_affinity_eV": 2.52}, "film": {"formula": "Sm2O2Te", "space_group": "I4/mmm", "lattice_lengths_A": [3.991, 3.991, 12.676], "face": "(101)", "cells_in_the_ending": 1, "outer_planes_before_relaxing": "Sm, O at 0.3 Å, Te at 1.3 Å, O at 2.2 Å", "on_the_relaxed_bare_face": "each element's outermost atom lies at a depth of 0.0 Å for Sm, 0.0 Å for O and 1.0 Å for Te", "note": "The lattice lengths are the unstrained crystal's, and the bare levels the strained film's.", "hse06_gap_eV": 2.03, "r2scan_rvv10_gap_without_spin_orbit_coupling_eV": 1.81, "spin_orbit_coupling_included": true, "bare_ionisation_energy_eV": 3.29, "bare_electron_affinity_eV": 1.26}, "fit": "3 cells of Sm₂O₂Te(101) on 2 of ZrSiO₄(100), with [13-1] along [01-1], in 79.1 Å² and 219 atoms; the film is strained by +0.0% and −0.6% in the plane and +1.1% along its normal", "values": {"valence_offset_eV": 3.18, "conduction_offset_eV": -1.29, "work_of_separation_J_per_m2": 0.95, "shortest_distance_across_A": 1.91, "interface_dipole_eV": -2.54, "alignment": "straddling (type I), with the lower conduction edge in Sm₂O₂Te and the higher valence edge in Sm₂O₂Te"}, "standard_errors": {}, "definitions": {"valence_offset_eV": "The film's valence edge less the substrate's.", "conduction_offset_eV": "The film's conduction edge less the substrate's.", "work_of_separation_J_per_m2": "The energy to part the interface into two relaxed slabs, with the film still strained.", "shortest_distance_across_A": "The shortest distance between an atom of the substrate and one of the film.", "interface_dipole_eV": "How far joining raises the film's levels against the substrate's, from where a common vacuum level puts them."}, "search": ["the learned potential PET-MAD, with D3's dispersion, relaxed 32 placings, and has a work of separation of 1.03 J/m² for this one", "ZrSiO₄ ends, before relaxing and in one cell of its face, in O₂, Zr₂Si₂O₄ at 1.2 Å, O₂ at 2.4 Å", "Sm₂O₂Te ends, before relaxing and in one cell of its face, in Sm, O at 0.3 Å, Te at 1.3 Å, O at 2.2 Å", "the potential has no spin, and was given Y in place of Sm"], "other_endings": [], "bonding": "shortest distance across 1.91 Å (O–Zr, the film's atom first); contacts within 1.17 times their covalent radii and 0.7 Å of both atoms' shortest: O–Zr 2.5 per nm² at 1.91–2.18 Å, Sm–O 7.6 per nm² at 2.28–3.00 Å, Sm–Zr 1.3 per nm² at 3.70 Å", "structure": {"cell_A": [[5.99, 6.605, 0.0], [-5.99, 6.605, 0.0], [0.0, 0.0, 51.2]], "symbols": "O O Zr Zr Si Si O O O O O O O O Zr Zr Si Si O O O O O O O O Zr Zr Si Si O O O O O O O O Zr Zr Si Si O O O O O O O O Zr Zr Si Si O O O O O O O O Zr Zr Si Si O O O O O O O O Zr Zr Si Si O O O O O O O O Zr Zr Si Si O O O O O O O O Zr Zr Si Si O O O O O O O O Zr Zr Si Si O O O O O O O O Zr Zr Si Si O O O O O O O O Zr Zr Si Si O O O O O O Sm O Te O Sm Sm O Te O Sm Sm O Te O Sm Sm O Te O Sm Sm O Te O Sm Sm O Te O Sm Sm O Te O Sm Sm O Te O Sm Sm O Te O Sm Sm O Te O Sm Sm O Te O Sm Sm O Te O Sm Sm O Te O Sm Sm O Te O Sm Sm O Te O Sm", "substrate_atoms": 144, "positions_from_the_learned_potential_A": [[-1.24, 9.91, 6.73], [-0.26, 6.6, 6.73], [-4.56, 6.6, 7.95], [-2.92, 9.91, 7.95], [-0.03, 3.3, 7.79], [-1.47, 6.6, 7.79], [1.11, 2.11, 7.78], [-2.6, 7.79, 7.78], [1.11, 4.49, 7.78], [3.39, 5.41, 7.77], [-0.49, 6.6, 9.14], [-1.01, 9.91, 9.14], [-4.09, 6.6, 9.99], [2.59, 3.3, 9.99], [-1.48, 9.91, 11.2], [5.97, 6.61, 11.2], [-3.0, 6.6, 11.21], [1.51, 3.3, 11.21], [4.06, 5.38, 11.21], [0.44, 4.52, 11.21], [-1.93, 7.83, 11.21], [0.44, 2.08, 11.21], [2.57, 3.3, 12.42], [-4.07, 6.61, 12.42], [-1.07, 9.91, 13.29], [-0.42, 6.61, 13.29], [-4.49, 6.61, 14.51], [2.99, 3.3, 14.51], [0.0, 3.3, 14.51], [-1.5, 6.61, 14.51], [1.07, 2.08, 14.51], [-2.57, 7.82, 14.51], [1.07, 4.52, 14.51], [3.42, 5.39, 14.51], [-0.42, 6.61, 15.73], [-1.07, 9.91, 15.73], [-4.07, 6.61, 16.59], [2.57, 3.3, 16.59], [-1.5, 9.91, 17.81], [0.0, 0.0, 17.81], [-2.99, 6.61, 17.81], [1.5, 3.3, 17.81], [4.07, 5.39, 17.81], [0.42, 4.52, 17.81], [-1.92, 7.82, 17.81], [0.42, 2.08, 17.81], [2.57, 3.3, 19.03], [-4.07, 6.61, 19.03], [-1.07, 9.91, 19.9], [-0.42, 6.61, 19.9], [-4.45, 6.61, 21.07], [2.99, 3.3, 21.08], [0.02, 3.3, 21.08], [-1.47, 6.6, 21.15], [1.07, 2.08, 21.11], [-2.55, 7.83, 21.13], [1.08, 4.52, 21.11], [3.44, 5.38, 21.14], [-0.42, 6.59, 22.38], [-1.03, 9.92, 22.35], [-4.01, 6.58, 23.2], [2.56, 3.28, 23.2], [-1.48, 9.85, 24.34], [-5.95, 6.64, 24.29], [-3.04, 6.62, 24.53], [1.55, 3.32, 24.49], [4.19, 5.4, 24.39], [0.39, 4.48, 24.53], [-1.96, 7.84, 24.55], [0.44, 2.11, 24.5], [2.73, 3.48, 25.6], [2.16, 6.5, 25.7], [-1.24, 3.3, 6.73], [5.73, 6.6, 6.73], [1.43, 6.6, 7.95], [-2.92, 3.3, 7.95], [-0.03, 9.91, 7.79], [4.52, 6.6, 7.79], [1.11, 8.72, 7.78], [3.39, 7.79, 7.78], [1.11, 11.1, 7.78], [-2.6, 5.41, 7.77], [5.5, 6.6, 9.14], [-1.01, 3.3, 9.14], [1.9, 6.6, 9.99], [2.59, 9.91, 9.99], [-1.48, 3.3, 11.2], [-0.02, 6.61, 11.2], [2.99, 6.6, 11.21], [1.51, 9.91, 11.21], [-1.93, 5.38, 11.21], [0.44, 11.13, 11.21], [4.06, 7.83, 11.21], [0.44, 8.69, 11.21], [2.57, 9.91, 12.42], [1.92, 6.61, 12.42], [-1.07, 3.3, 13.29], [5.57, 6.61, 13.29], [1.5, 6.61, 14.51], [-2.99, 3.3, 14.51], [0.0, 9.91, 14.51], [4.49, 6.61, 14.51], [1.07, 8.69, 14.51], [3.42, 7.82, 14.51], [1.07, 11.13, 14.51], [-2.57, 5.39, 14.51], [5.57, 6.61, 15.73], [-1.07, 3.3, 15.73], [1.92, 6.61, 16.59], [2.57, 9.91, 16.59], [-1.5, 3.3, 17.81], [0.0, 6.61, 17.81], [2.99, 6.61, 17.81], [1.5, 9.91, 17.81], [-1.92, 5.39, 17.81], [0.42, 11.13, 17.81], [4.07, 7.82, 17.81], [0.42, 8.69, 17.81], [2.57, 9.91, 19.03], [1.92, 6.61, 19.03], [-1.07, 3.3, 19.9], [5.57, 6.61, 19.9], [1.48, 6.61, 21.13], [2.98, 9.92, 21.07], [0.01, 9.91, 21.09], [4.49, 6.61, 21.09], [1.08, 8.7, 21.11], [3.43, 7.83, 21.14], [1.07, 11.13, 21.1], [-2.56, 5.39, 21.12], [5.61, 6.61, 22.3], [-1.07, 3.32, 22.3], [1.96, 6.61, 23.22], [2.52, 9.95, 23.19], [-1.51, 3.32, 24.26], [0.08, 6.62, 24.67], [3.07, 6.61, 24.38], [1.58, 9.91, 24.54], [-1.93, 5.4, 24.65], [0.43, 11.09, 24.76], [4.15, 7.83, 24.37], [0.47, 8.71, 24.54], [2.78, 9.97, 25.62], [-4.28, 6.6, 25.59], [0.86, 2.51, 44.47], [-3.14, 8.19, 44.43], [0.86, 11.49, 43.55], [0.86, 1.81, 42.5], [-3.14, 7.4, 42.3], [-3.14, 3.49, 41.02], [-3.14, 9.03, 40.72], [-5.13, 5.98, 39.84], [2.85, 9.57, 38.89], [-3.14, 8.63, 38.51], [-3.14, 4.51, 37.32], [0.86, 10.17, 36.94], [-5.13, 7.17, 35.99], [-3.14, 4.16, 35.04], [0.86, 9.82, 34.66], [-3.14, 5.7, 33.48], [0.86, 11.37, 33.1], [0.86, 1.75, 32.14], [-3.12, 5.33, 31.28], [0.84, 10.92, 30.91], [-3.12, 6.95, 29.73], [-5.15, 5.95, 29.45], [0.81, 2.96, 28.45], [-3.12, 6.12, 27.8], [0.99, 11.83, 27.36], [-1.14, 9.12, 44.47], [0.86, 8.19, 44.43], [-1.14, 4.88, 43.55], [-1.14, 8.42, 42.5], [0.86, 7.4, 42.3], [0.86, 3.49, 41.02], [0.86, 9.03, 40.72], [-1.14, 5.98, 39.84], [0.86, 2.97, 38.89], [0.86, 8.63, 38.51], [0.86, 4.51, 37.32], [-1.14, 3.57, 36.94], [-1.14, 7.17, 35.99], [0.86, 4.16, 35.04], [-1.14, 3.22, 34.66], [0.86, 5.7, 33.48], [-1.14, 4.76, 33.1], [-1.14, 8.36, 32.14], [0.89, 5.35, 31.3], [-1.12, 4.26, 30.93], [0.84, 6.99, 29.84], [-1.04, 5.91, 29.46], [-1.06, 9.49, 28.37], [-0.22, 6.48, 26.56], [-1.39, 5.03, 27.47], [2.85, 9.12, 44.47], [-1.14, 1.59, 44.43], [2.85, 4.88, 43.55], [2.85, 8.42, 42.5], [4.85, 7.4, 42.3], [-1.14, 10.1, 41.02], [-1.14, 2.43, 40.72], [2.86, 5.98, 39.84], [-1.14, 9.57, 38.89], [-1.14, 2.03, 38.51], [-1.14, 11.12, 37.32], [2.85, 3.57, 36.94], [2.86, 7.17, 35.99], [-1.14, 10.76, 35.04], [2.85, 3.22, 34.66], [4.85, 5.7, 33.48], [2.85, 4.76, 33.1], [2.86, 8.36, 32.14], [4.8, 5.36, 31.22], [2.84, 4.31, 30.88], [4.85, 6.91, 29.53], [2.74, 5.93, 29.26], [2.74, 9.38, 28.76], [4.97, 6.16, 27.37], [3.06, 5.12, 27.23]], "relaxed_positions_A": [[-1.24, 9.91, 6.73], [-0.26, 6.6, 6.73], [-4.56, 6.6, 7.95], [-2.92, 9.91, 7.95], [-0.03, 3.3, 7.79], [-1.47, 6.6, 7.79], [1.11, 2.11, 7.78], [-2.6, 7.79, 7.78], [1.11, 4.49, 7.78], [3.39, 5.41, 7.77], [-0.49, 6.6, 9.14], [-1.01, 9.91, 9.14], [-4.09, 6.6, 9.99], [2.59, 3.3, 9.99], [-1.48, 9.91, 11.2], [5.97, 6.61, 11.2], [-3.0, 6.6, 11.21], [1.51, 3.3, 11.21], [4.06, 5.38, 11.21], [0.44, 4.52, 11.21], [-1.93, 7.83, 11.21], [0.44, 2.08, 11.21], [2.57, 3.3, 12.42], [-4.07, 6.61, 12.42], [-1.07, 9.91, 13.29], [-0.42, 6.61, 13.29], [-4.49, 6.61, 14.51], [2.99, 3.3, 14.51], [0.0, 3.3, 14.51], [-1.5, 6.61, 14.51], [1.07, 2.08, 14.51], [-2.57, 7.82, 14.51], [1.07, 4.52, 14.51], [3.42, 5.39, 14.51], [-0.42, 6.61, 15.73], [-1.07, 9.91, 15.73], [-4.07, 6.61, 16.59], [2.57, 3.3, 16.59], [-1.5, 9.91, 17.81], [0.0, 0.0, 17.81], [-2.99, 6.61, 17.81], [1.5, 3.3, 17.81], [4.07, 5.39, 17.81], [0.42, 4.52, 17.81], [-1.92, 7.82, 17.81], [0.42, 2.08, 17.81], [2.57, 3.3, 19.03], [-4.07, 6.61, 19.03], [-1.07, 9.91, 19.9], [-0.42, 6.61, 19.9], [-4.47, 6.6, 21.14], [2.98, 3.3, 21.11], [0.02, 3.3, 21.08], [-1.48, 6.6, 21.14], [1.08, 2.08, 21.1], [-2.56, 7.83, 21.12], [1.09, 4.52, 21.1], [3.44, 5.38, 21.14], [-0.42, 6.59, 22.36], [-1.06, 9.88, 22.32], [-3.98, 6.57, 23.19], [2.53, 3.26, 23.21], [-1.46, 9.87, 24.32], [-5.98, 6.61, 24.52], [-2.98, 6.61, 24.48], [1.57, 3.31, 24.55], [4.14, 5.36, 24.21], [0.42, 4.48, 24.62], [-1.92, 7.85, 24.48], [0.45, 2.11, 24.6], [2.79, 3.48, 25.63], [2.19, 6.49, 25.63], [-1.24, 3.3, 6.73], [5.73, 6.6, 6.73], [1.43, 6.6, 7.95], [-2.92, 3.3, 7.95], [-0.03, 9.91, 7.79], [4.52, 6.6, 7.79], [1.11, 8.72, 7.78], [3.39, 7.79, 7.78], [1.11, 11.1, 7.78], [-2.6, 5.41, 7.77], [5.5, 6.6, 9.14], [-1.01, 3.3, 9.14], [1.9, 6.6, 9.99], [2.59, 9.91, 9.99], [-1.48, 3.3, 11.2], [-0.02, 6.61, 11.2], [2.99, 6.6, 11.21], [1.51, 9.91, 11.21], [-1.93, 5.38, 11.21], [0.44, 11.13, 11.21], [4.06, 7.83, 11.21], [0.44, 8.69, 11.21], [2.57, 9.91, 12.42], [1.92, 6.61, 12.42], [-1.07, 3.3, 13.29], [5.57, 6.61, 13.29], [1.5, 6.61, 14.51], [-2.99, 3.3, 14.51], [0.0, 9.91, 14.51], [4.49, 6.61, 14.51], [1.07, 8.69, 14.51], [3.42, 7.82, 14.51], [1.07, 11.13, 14.51], [-2.57, 5.39, 14.51], [5.57, 6.61, 15.73], [-1.07, 3.3, 15.73], [1.92, 6.61, 16.59], [2.57, 9.91, 16.59], [-1.5, 3.3, 17.81], [0.0, 6.61, 17.81], [2.99, 6.61, 17.81], [1.5, 9.91, 17.81], [-1.92, 5.39, 17.81], [0.42, 11.13, 17.81], [4.07, 7.82, 17.81], [0.42, 8.69, 17.81], [2.57, 9.91, 19.03], [1.92, 6.61, 19.03], [-1.07, 3.3, 19.9], [5.57, 6.61, 19.9], [1.48, 6.61, 21.13], [2.99, 9.91, 21.09], [0.01, 9.9, 21.09], [4.52, 6.6, 21.14], [1.08, 8.69, 21.09], [3.45, 7.83, 21.14], [1.07, 11.12, 21.1], [-2.56, 5.38, 21.1], [5.62, 6.62, 22.34], [-1.05, 3.33, 22.32], [1.94, 6.64, 23.18], [2.57, 9.94, 23.18], [-1.48, 3.31, 24.29], [0.11, 6.64, 24.63], [3.08, 6.6, 24.31], [1.6, 9.91, 24.49], [-1.86, 5.41, 24.61], [0.45, 11.07, 24.64], [4.13, 7.84, 24.34], [0.49, 8.72, 24.49], [2.76, 10.02, 25.62], [-4.15, 6.58, 25.6], [1.01, 2.61, 44.73], [-2.99, 8.29, 44.7], [1.01, 11.58, 43.81], [1.01, 1.91, 42.76], [-2.99, 7.5, 42.56], [-2.99, 3.58, 41.28], [-2.99, 9.12, 40.98], [-4.98, 6.07, 40.1], [3.0, 9.67, 39.15], [-2.99, 8.72, 38.77], [-2.99, 4.6, 37.58], [1.0, 10.27, 37.2], [-4.98, 7.26, 36.25], [-2.99, 4.25, 35.3], [1.0, 9.92, 34.93], [-2.99, 5.79, 33.74], [1.0, 11.46, 33.36], [1.01, 1.85, 32.4], [-3.0, 5.45, 31.42], [0.99, 10.97, 31.06], [-2.99, 7.1, 29.8], [-5.12, 6.04, 29.48], [1.0, 3.03, 28.65], [-2.96, 6.18, 27.86], [1.18, 11.77, 27.35], [-0.99, 9.21, 44.73], [1.0, 8.29, 44.7], [-0.99, 4.98, 43.81], [-0.99, 8.51, 42.76], [1.01, 7.5, 42.56], [1.0, 3.58, 41.28], [1.01, 9.12, 40.98], [-0.99, 6.07, 40.1], [1.01, 3.06, 39.15], [1.0, 8.72, 38.77], [1.0, 4.6, 37.58], [-0.99, 3.66, 37.2], [-0.99, 7.26, 36.25], [1.01, 4.25, 35.3], [-0.99, 3.31, 34.93], [1.0, 5.79, 33.74], [-0.99, 4.85, 33.36], [-0.99, 8.45, 32.4], [1.06, 5.45, 31.46], [-0.98, 4.35, 31.1], [1.03, 7.14, 29.97], [-0.87, 6.03, 29.55], [-0.94, 9.57, 28.57], [-0.17, 6.67, 26.52], [-1.17, 5.09, 27.52], [3.0, 9.21, 44.73], [-0.99, 1.68, 44.7], [3.0, 4.98, 43.81], [3.0, 8.51, 42.76], [5.0, 7.5, 42.56], [-0.99, 10.19, 41.28], [-0.99, 2.52, 40.98], [3.0, 6.07, 40.1], [-0.99, 9.67, 39.15], [-0.99, 2.12, 38.77], [-0.99, 11.21, 37.58], [3.0, 3.66, 37.2], [3.0, 7.26, 36.25], [-0.99, 10.86, 35.3], [3.0, 3.31, 34.93], [5.0, 5.79, 33.74], [3.0, 4.85, 33.36], [3.0, 8.45, 32.4], [4.96, 5.46, 31.45], [3.01, 4.34, 31.03], [5.0, 7.18, 29.99], [3.03, 6.03, 29.35], [2.98, 9.44, 28.84], [5.26, 6.16, 26.52], [3.28, 5.24, 27.2]], "largest_force_eV_per_A": 0.057}, "notes_on_the_results": {"warnings": ["In the slab of Sm₂O₂Te, the elements' potentials have shifted from the bulk's by amounts that differ by 0.74 eV, and their mean places its edges.", "The joined cell has rearranged, moving an atom of O in Sm₂O₂Te by 1.6 Å, and another search could end elsewhere.", "The crystals have begun to react or mix, and the values include that. These atoms have lost at least half of their shortest bonds to their own crystal, and are bonded to the other: 1 O of Sm₂O₂Te (from Sm to Zr)."]}, "run_times": ["structure search with the learned potential PET-MAD and D3 (219 atoms): 663 s on 16 vCPUs (AMD EPYC).", "r²SCAN+rVV10 potentials and edges of a bulk crystal in our DFT code, 2 runs (5 to 12 atoms): 5 to 14 s each on 16 vCPUs (AMD EPYC, Intel Xeon).", "HSE06 band edges of a bulk crystal in our DFT code (12 atoms): 9 s on 16 vCPUs (AMD EPYC).", "HSE06 band edges of a bulk crystal in our DFT code (5 atoms): 119 s on 16 vCPUs (AMD EPYC).", "r²SCAN+rVV10 relaxation of a slab in our DFT code, 3 runs (75 to 219 atoms): 57 to 1,390 s each on 16 vCPUs (AMD EPYC, Intel Xeon).", "r²SCAN+rVV10 single point of a slab in our DFT code (219 atoms): 218 s on 60 vCPUs (Intel Xeon).", "r²SCAN+rVV10 single point of a slab in our DFT code, 2 runs (75 to 144 atoms): 57 to 166 s each on 16 vCPUs (AMD EPYC)."]}